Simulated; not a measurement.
{"series": "Adsorption of TiCl4 on Si₀.₅Ge₀.₅(100), beyond DFT", "what_changes": "how the surface is ended", "about": "These values are gathered from the members' own records, and the series may have further members that aren't given here. A pair of members is compared in the methods that have both. The methods disagree on it if two put it in opposite orders, each by more than any stated margin, and it's otherwise too close to tell if one is within that margin. Signs are counted likewise. A percentage is null where the mean size is within the margin. Agreement between methods doesn't show that they're right.", "quantities": [{"quantity": "adsorption energy, in eV", "methods_and_checks": ["Plane-wave PAW DFT, with one adsorbate in a periodic slab's cell. A learned potential proposed the poses, r²SCAN+rVV10 relaxed the best, and the other functionals took its lowest structure, which they relaxed again on metals and left as it was elsewhere, so another form may be lower in them. Each value is for the lowest structure found in which the adsorbate stays whole, counted from the clean slab and the free adsorbate, and is negative for binding. A member that reacted in every start, or in effect in its lowest structure, is missing. Reactions weren't searched for and no barrier was calculated, so a member with no remark on a lower product may be only metastable too. Members can also differ in their cell, as each one's coverage shows, and unlike surfaces in their slab's thickness and in how fully they're ended. The methods beyond DFT are single points on r²SCAN+rVV10's structures. The RPA takes the whole slab and PBEsol's orbitals, and rSE adds renormalised single excitations. A CCSD(T)-corrected value is RPA+rSE's on the slab, or failing that r²SCAN+rVV10's, plus CCSD(T)'s difference from it on a capped cluster."], "members": [{"member": "Si₀.₅Ge₀.₅(100)-(2×1), with one Cl on each dimer atom", "note": "0.8 per nm²; no bond to the surface; in r²SCAN+rVV10 its class is unchecked against measurements; in RPA+rSE its class is unchecked against measurements", "RPA+rSE": -0.34, "RPA": -0.27, "r²SCAN+rVV10": -0.31, "rev-vdW-DF2": -0.27, "RPBE-D3": -0.28, "HSE06-D3": -0.41, "ωB97M-V": -0.35}, {"member": "Si₀.₅Ge₀.₅(100)-(2×1), with one H on each dimer atom", "note": "0.8 per nm²; no bond to the surface; in r²SCAN+rVV10 its class is unchecked against measurements; in RPA+rSE its class is unchecked against measurements", "RPA+rSE": -0.54, "RPA": -0.34, "r²SCAN+rVV10": -0.4, "rev-vdW-DF2": -0.35, "RPBE-D3": -0.45, "HSE06-D3": -0.61, "ωB97M-V": -0.5}, {"member": "Si₀.₅Ge₀.₅(100), with OH on each dimer's Si and H on its Ge, on alternate sides of the row", "note": "0.8 per nm²; Ti bonded to the surface's O at 2.18 Å, hydrogen-bonded; in r²SCAN+rVV10 its class is unchecked against measurements; in RPA+rSE its class is unchecked against measurements", "RPA+rSE": -1.16, "RPA": -0.75, "r²SCAN+rVV10": -0.89, "rev-vdW-DF2": -0.76, "RPBE-D3": -0.74, "HSE06-D3": -1.02, "ωB97M-V": -0.96}], "agreement": {"margin": 0.05, "all methods": {"on_each_member's_sign": {"agree": 3, "disagree": 0}, "on_each_pair's_order": {"agree": 3, "disagree": 0}}, "RPA against RPA+rSE": {"on_each_member's_sign": {"agree": 3, "disagree": 0}, "on_each_pair's_order": {"agree": 3, "disagree": 0}, "mean_difference": 0.227, "mean_absolute_difference_as_percent_of_the_mean_size": 33.3, "mean_absolute_difference_in_changes_between_members_as_percent_of_their_mean_size": 41.5}, "r²SCAN+rVV10 against RPA+rSE": {"on_each_member's_sign": {"agree": 3, "disagree": 0}, "on_each_pair's_order": {"agree": 3, "disagree": 0}, "mean_difference": 0.147, "mean_absolute_difference_as_percent_of_the_mean_size": 21.6, "mean_absolute_difference_in_changes_between_members_as_percent_of_their_mean_size": 29.3}, "rev-vdW-DF2 against RPA+rSE": {"on_each_member's_sign": {"agree": 3, "disagree": 0}, "on_each_pair's_order": {"agree": 3, "disagree": 0}, "mean_difference": 0.22, "mean_absolute_difference_as_percent_of_the_mean_size": 32.4, "mean_absolute_difference_in_changes_between_members_as_percent_of_their_mean_size": 40.2}, "RPBE-D3 against RPA+rSE": {"on_each_member's_sign": {"agree": 3, "disagree": 0}, "on_each_pair's_order": {"agree": 3, "disagree": 0}, "mean_difference": 0.19, "mean_absolute_difference_as_percent_of_the_mean_size": 27.9, "mean_absolute_difference_in_changes_between_members_as_percent_of_their_mean_size": 43.9}, "HSE06-D3 against RPA+rSE": {"on_each_member's_sign": {"agree": 3, "disagree": 0}, "on_each_pair's_order": {"agree": 3, "disagree": 0}, "mean_difference": 0.0, "mean_absolute_difference_as_percent_of_the_mean_size": 13.7, "mean_absolute_difference_in_changes_between_members_as_percent_of_their_mean_size": 25.6}, "ωB97M-V against RPA+rSE": {"on_each_member's_sign": {"agree": 3, "disagree": 0}, "on_each_pair's_order": {"agree": 3, "disagree": 0}, "mean_difference": 0.0767, "mean_absolute_difference_as_percent_of_the_mean_size": 12.3, "mean_absolute_difference_in_changes_between_members_as_percent_of_their_mean_size": 25.6}}}]}